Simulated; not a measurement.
{"series": "Adsorption of OHx on hydroxylated α-Al₂O₃(0001), with 15.3 bridging OH per nm²", "what_changes": "the number of H", "about": "These values are gathered from the members' own records, and the series may have further members that aren't given here. A pair of members is compared in the methods that have both. The methods disagree on it if two put it in opposite orders, each by more than any stated margin, and it's otherwise too close to tell if one is within that margin. Signs are counted likewise. A percentage is null where the mean size is within the margin. Agreement between methods doesn't show that they're right.", "quantities": [{"quantity": "adsorption energy, in eV", "methods_and_checks": ["Plane-wave PAW DFT, with one adsorbate in a periodic slab's cell. A learned potential proposed the poses, r²SCAN+rVV10 relaxed the best, and the other functionals took its lowest structure, which they relaxed again on metals and left as it was elsewhere, so another form may be lower in them. Each value is for the lowest structure found in which the adsorbate stays whole, counted from the clean slab and the free adsorbate, and is negative for binding. A member that reacted in every start, or in effect in its lowest structure, is missing. Reactions weren't searched for and no barrier was calculated, so a member with no remark on a lower product may be only metastable too. Members can also differ in their cell, as each one's coverage shows, and unlike surfaces in their slab's thickness and in how fully they're ended."], "members": [{"member": "O", "note": "0.7 per nm²; O bonded to the surface's O at 1.48 Å, hydrogen-bonded; its class is unchecked against measurements", "r²SCAN+rVV10": -1.16, "rev-vdW-DF2": -1.59, "RPBE-D3": -1.23, "HSE06-D3": -1.0, "ωB97M-V": -1.08}, {"member": "OH", "note": "0.7 per nm²; hydrogen-bonded; the search also met a lower product of a reaction, at -1.02 eV in r²SCAN+rVV10; its class is unchecked against measurements", "r²SCAN+rVV10": -0.61, "rev-vdW-DF2": -0.66, "RPBE-D3": -0.57, "HSE06-D3": -0.53, "ωB97M-V": -0.5}, {"member": "H2O", "note": "0.7 per nm²; hydrogen-bonded; its class is unchecked against measurements", "r²SCAN+rVV10": -0.7, "rev-vdW-DF2": -0.66, "RPBE-D3": -0.6, "HSE06-D3": -0.68, "ωB97M-V": -0.62}], "agreement": {"margin": 0.05, "all methods": {"on_each_member's_sign": {"agree": 3, "disagree": 0}, "on_each_pair's_order": {"agree": 2, "disagree": 0, "too_close_to_tell": 1}}, "rev-vdW-DF2 against r²SCAN+rVV10": {"on_each_member's_sign": {"agree": 3, "disagree": 0}, "on_each_pair's_order": {"agree": 2, "disagree": 0, "too_close_to_tell": 1}, "mean_difference": -0.147, "mean_absolute_difference_as_percent_of_the_mean_size": 21.1, "mean_absolute_difference_in_changes_between_members_as_percent_of_their_mean_size": 85.5}, "RPBE-D3 against r²SCAN+rVV10": {"on_each_member's_sign": {"agree": 3, "disagree": 0}, "on_each_pair's_order": {"agree": 2, "disagree": 0, "too_close_to_tell": 1}, "mean_difference": 0.0233, "mean_absolute_difference_as_percent_of_the_mean_size": 8.5, "mean_absolute_difference_in_changes_between_members_as_percent_of_their_mean_size": 30.9}, "HSE06-D3 against r²SCAN+rVV10": {"on_each_member's_sign": {"agree": 3, "disagree": 0}, "on_each_pair's_order": {"agree": 3, "disagree": 0}, "mean_difference": 0.0867, "mean_absolute_difference_as_percent_of_the_mean_size": 10.5, "mean_absolute_difference_in_changes_between_members_as_percent_of_their_mean_size": 25.5}, "ωB97M-V against r²SCAN+rVV10": {"on_each_member's_sign": {"agree": 3, "disagree": 0}, "on_each_pair's_order": {"agree": 3, "disagree": 0}, "mean_difference": 0.09, "mean_absolute_difference_as_percent_of_the_mean_size": 10.9, "mean_absolute_difference_in_changes_between_members_as_percent_of_their_mean_size": 5.5}}}]}